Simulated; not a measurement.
{"film": "amorphous Ga–Zn oxide (Ga:Zn = 1:2)", "defect": "one added O", "series": "Added O atoms in amorphous Ga–Zn oxide (Ga:Zn = 1:2), from site to site", "method": "Plane-wave PAW DFT in our DFT code, at the one k-point (¼, ¼, ¼) and at the film's own fixed lattice. r²SCAN found the structures, with the middle of a smooth cutoff at 330 eV in the searches and then at 540 eV. HSE06, DD-PBE0 and HISS are single points at those structures, at 510 eV. DD-PBE0 has 1/ε∞ = 0.302 of exact exchange, by the film's calculated ε∞, and HISS is a double range-separated hybrid. An even number of electrons was relaxed without spin, and then tested for a lower magnetic state in r²SCAN, but in the hybrids only at a peroxide's saddles with a narrow gap. \"HSE06, relaxed\" is no single point, but has each structure converged again in HSE06. At each charge DFT relaxed starting structures about the site. Where a first round of those gave a form of the wanted sort, with an even number of electrons, a learned potential proposed more. The lowest form of that sort was taken, which needn't be the lowest in the cell. Where hops were searched, it then settled, step by step, into any lower minimum that it reaches with its charge kept, either over less than 0.2 eV or, if that minimum is no hop away, by a way no higher than its lowest hop. The film wasn't annealed about it. At −2 the added O is an oxide ion like the rest, and is taken to be the one that is left over when all O are matched to the perfect film's sites by the least movement. At 0 two O are bonded, as a peroxide. The first starts lay within about 3.5 Å of the chosen O, and were followed wherever they relaxed to. The charge −1, which has one hole within 4.2 Å of the added O, was searched from their forms. A single hole counts as trapped if two atoms have at least 0.45 of its spin in r²SCAN, by Hirshfeld's moments. r²SCAN tends to spread a hole, and to distort the film too little about it. It may find none where a hybrid would, and the hybrids' single points may bind one too weakly. That, or a missed form, would make the correlation energy U too low. So a hole was also relaxed in HSE06 directly, with the metals pushed back from one O near the defect, and the spin set there. It began from r²SCAN's lowest minimum, or from the form with no hole, and r²SCAN's starts may include its result. In \"HSE06, relaxed\", levels and comparisons between sites take the lower of the two forms, unless that hole went over 4.2 Å away. Where it's over 0.1 eV the lower, those comparisons leave out the other methods' values that involve this charge, as a film's means always do. They leave out those values in every method where HSE06's hole didn't stay at the defect, and r²SCAN's lies over 0.2 eV above one that spread or went elsewhere. A hop moves the defect by over 1.5 Å, or changes which anions are bonded to each other. It keeps its charge all the way, and in r²SCAN has a barrier back of at least 0.15 eV. Ways on which the charge leaves for a band weren't aimed at, and don't count. An oxide ion often moves by pushing on the next, so any O within 3 Å of it may make that move. But where the spare's own place moves no more than 1.5 Å, it's called a rearrangement, and isn't ranked among the ion's hops. A peroxide's paths were searched without spin, so a lower one on which its two holes part would be missed. A hop's barrier is r²SCAN's highest saddle over the start, with no zero-point energy or correction for images. Where it has several, those within 0.1 eV of that one were tested too, and some lower ones, as where its prefactor is large. So was every saddle at which a peroxide's bond is over 1.6 Å long, or shared with a third O, as the hybrids raise those. Its rate adds the waiting time over any of them that lengthens the wait by a quarter or more in some method. An untested one may still be the slowest. A rate is along that one way, and counts no time in any minimum but the start. A hop's end may fall further. A single hop may be undone, so these aren't the activation energies of diffusion. Climbing-image nudged elastic bands (NEBs) ran towards the likeliest neighbouring minima. A saddle was sought at each hump, and any that converged was relaxed down both sides, until saddles, or NEBs with no hump, joined the two ends, or a few rounds had run. The lowest hops found are given, with each sort of end in turn. Rates are from harmonic transition-state theory with quantum modes and no thermal expansion, times Skodje and Truhlar's tunnelling factor for a parabolic barrier. A prefactor is one saddle's rate divided by exp(−barrier/kT), so it includes the zero-point energy, which the barrier leaves out. Every method's rate has r²SCAN's prefactor, in which any other mode within 15 cm⁻¹ of zero counts as 15. The modes are the whole cell's, at the lower cutoff. Structures and charges are r²SCAN's. A way that was still unjoined after a few rounds of NEBs was dropped, unless those put it under every joined hop, in which case more were run. In, Ga and Zn count as bonded to O, F or N within 2.65, 2.35 and 2.5 Å, and to Cl within 0.35 more. Two anions are bonded within 2.1 Å, or 2.3 with Cl. A metal's count of O leaves out an added O₂. Its bond to O is broken or made if it passes that length by 0.15 Å on both sides.", "film's_making": "The film is modelled by 7 cubic, periodic and stoichiometric cells of 156 atoms, with no surface and no hydrogen of their own. A learned potential cooled each from a melt, at 30 K/ps from 1,900 to 700 K, at no pressure. Most compositions were cooled more slowly, but those like this one then tend to crystallise. 1 more of this film's cells was dropped for beginning to crystallise. r²SCAN relaxed the cells to zero pressure, though a cube keeps a shear stress of about 1 GPa, and aged them: it put a vacancy (neutral, and +2) or a proton at each O, or a hydride beside each metal atom, relaxed, undid that and relaxed again, and kept any form that was over 0.04 eV lower with no O–O or metal–metal bond. A wider search can still find lower ones. A sputtered or ALD film isn't made so, and its structure may differ.", "known_errors": "At 14 sites of seven such defects in two compositions, r²SCAN's search was repeated with about twice the starts and paths. Two, of F and Cl in an O's place, found lower starts and hadn't ended. Of the others' 14 lowest barriers, eight stayed within 0.05 eV, and six fell, by 3 to 23%, so a lower hop is often missed. Converged again in cells four times as large, in r²SCAN at the lower cutoff, 13 barriers moved by 0.06 eV (root mean square; 4% of their mean), and one of them by about 20%. Another, which moves 26 atoms, didn't converge there. At the same structures, 94 r²SCAN barriers, none of them O₂'s, differed in VASP by 0.05 eV (root mean square; 4% of their mean), and the oxide ion's by 9%. Against the RPA at the same structures, 131 barriers of F, Cl, N₂ and the oxide ion differed by 8% in r²SCAN, 4% in HSE06, 5% in DD-PBE0 and 14% in HISS (root mean squares, over their mean of 1.3 eV). But 31 of a peroxide were on average 5% under the RPA's in r²SCAN, and 28% over it in HSE06, 33% in DD-PBE0 and 55% in HISS. These defects' prefactors weren't tested, and nor was the harmonic approximation.", "lab_check": "We know of no measured barrier or rate that is surely this defect's, so these values are unchecked.", "cell": {"atoms": "Ga24 Zn48 O84", "side_Å": 12.45, "film's_density_g/cm³": 5.14}, "site": "cell 2, site 134, an O that was chosen at random, apart from its cell's others", "charges": [{"charge": "−2", "start": {"it_is": "an oxide ion", "its_anions": [{"atom": "O", "its_metals_(and_how_many_O_each_has)": "Ga at 1.92 Å (4 O), Ga at 2.02 Å (5 O), Zn at 2.02 Å (4 O), Ga at 2.10 Å (5 O)", "Bader_charge_e": -1.34}]}, "other_charges'_lowest_forms,_with_electrons_at_the_conduction_edge": {"0": {"away_Å": 5.4, "over_this_start,_with_that_move_but_no_barrier_eV": {"r²SCAN": 2.59, "HSE06": 3.07, "DD-PBE0": 4.04, "HISS": 3.79, "HSE06, relaxed": 3.08}}, "−1": {"away_Å": 7.2, "over_this_start,_with_that_move_but_no_barrier_eV": {"r²SCAN": 1.77, "HSE06": 2.34, "DD-PBE0": 2.78, "HISS": 2.6, "HSE06, relaxed": 2.26}}}, "search": "43 relaxations at neighbouring places, 45 NEBs and 44 saddles, some of which may be the same", "hops": [{"hop": "the spare oxide ion moves on", "the_spare's_place_moves,_whichever_O_takes_it,_by_Å": 3.97, "saddles_on_the_way": 6, "film's_change": {"furthest_move": "Zn by 2.91 Å", "move_over_0.5_Å": "9 Zn, 17 O and 1 Ga", "bonds_broken": "6 Ga–O and 11 Zn–O", "bonds_made": "2 Ga–O and 11 Zn–O"}, "saddle": {"its_unstable_mode_moves_most": "Zn", "moving_O's_metals": "Ga at 1.88 Å (5 O), Zn at 1.94 Å (4 O), Ga at 1.99 Å (5 O)", "atoms_within_3.5_Å_of_the_moving_O_xyz": "O 0.00 0.00 0.00; Ga -1.15 1.42 -0.43; Zn 1.06 -0.61 -1.50; Ga -0.16 -1.85 0.73; O 1.53 -1.50 1.47; O -2.12 1.10 1.35; O -1.66 -2.22 -0.42; O 0.10 2.42 -1.43; O -2.63 0.47 -1.26; Zn 1.19 2.04 1.80; O -0.54 -0.90 -2.80; O 2.68 0.43 -1.42; Ga -2.13 -1.22 -1.85; O -1.48 -1.69 2.14; O 0.20 0.79 3.11; Ga -1.62 0.13 2.88; O 1.42 -2.55 -1.59", "imaginary_wavenumber_cm⁻¹": 68}, "end": {"it_is": "an oxide ion", "its_anions": [{"atom": "O", "its_metals_(and_how_many_O_each_has)": "Zn at 1.96 Å (4 O), Ga at 2.02 Å (5 O), Zn at 2.04 Å (4 O), Zn at 2.04 Å (4 O)", "Bader_charge_e": -1.28}]}, "end_over_the_start_eV": {"r²SCAN": -0.01, "HSE06": -0.02, "DD-PBE0": -0.08, "HISS": -0.2, "HSE06, relaxed": -0.03}, "barrier_eV": {"r²SCAN": 0.83, "HSE06": 0.87, "DD-PBE0": 0.86, "HISS": 0.84, "HSE06, relaxed": 0.87}, "barrier's_range_across_methods": {"eV": 0.05, "percent_of_their_mean": 5}, "zero-point_change_eV": 0.01, "other_saddles_that_slow_it": [{"over_r²SCAN's_highest_eV": {"r²SCAN": -0.01, "HSE06": -0.04, "DD-PBE0": -0.07, "HISS": -0.12}, "imaginary_wavenumber_cm⁻¹": 24, "zero-point_change_eV": 0.05, "prefactor_THz": {"100 °C": 0.25, "250 °C": 0.32, "400 °C": 0.36}}, {"over_r²SCAN's_highest_eV": {"r²SCAN": -0.04, "HSE06": -0.05, "DD-PBE0": -0.07, "HISS": -0.12}, "imaginary_wavenumber_cm⁻¹": 41, "zero-point_change_eV": 0.04, "prefactor_THz": {"100 °C": 1.3, "250 °C": 1.6, "400 °C": 1.8}}], "rates": {"100 °C": {"prefactor_THz": 1.5, "log10_of_the_rate_per_second": {"r²SCAN": 0.2, "HSE06": 0.0, "DD-PBE0": 0.4, "HISS": 0.7, "HSE06, relaxed": -0.1}, "range_in_decades": 0.8}, "250 °C": {"prefactor_THz": 1.6, "log10_of_the_rate_per_second": {"r²SCAN": 3.5, "HSE06": 3.3, "DD-PBE0": 3.6, "HISS": 3.9, "HSE06, relaxed": 3.3}, "range_in_decades": 0.7}, "400 °C": {"prefactor_THz": 1.6, "log10_of_the_rate_per_second": {"r²SCAN": 5.3, "HSE06": 5.1, "DD-PBE0": 5.4, "HISS": 5.7, "HSE06, relaxed": 5.1}, "range_in_decades": 0.6}}, "notes": ["Its rates count the other saddles given too, while the barrier and the prefactor beside them are those of r²SCAN's highest alone. A height over it is from single points at both saddles, as the search left them, with spin tested only at a narrow gap. Relaxed HSE06 takes HSE06's.", "Much of the cell rearranges on the way, so its barrier and prefactor may depend strongly on the cell's size."]}, {"hop": "the spare oxide ion moves on", "the_spare's_place_moves,_whichever_O_takes_it,_by_Å": 3.62, "saddles_on_the_way": 3, "film's_change": {"furthest_move": "O by 2.11 Å", "move_over_0.5_Å": "7 O, 2 Zn and 3 Ga", "bonds_broken": "6 Ga–O and 5 Zn–O", "bonds_made": "2 Ga–O and 5 Zn–O"}, "saddle": {"its_unstable_mode_moves_most": "O", "moving_O's_metals": "Ga at 1.76 Å (4 O), Zn at 1.85 Å (5 O)", "atoms_within_3.5_Å_of_the_moving_O_xyz": "O 0.00 0.00 0.00; Ga -1.59 -0.68 -0.33; Zn 1.16 1.44 0.09; Zn 0.98 -0.27 -2.31; O -1.01 -1.93 -1.54; Zn -0.85 1.40 2.16; O -0.79 2.54 0.57; O 2.64 0.01 0.84; O -2.66 0.77 -0.92; Ga -1.56 2.24 -1.12; O 1.76 1.48 -1.86; O 1.92 -1.83 -1.76; O -0.75 -1.72 2.64; O -2.84 -1.53 0.75; Zn 2.93 -1.65 -0.10; Zn 0.54 -3.07 -1.27; O 1.00 1.80 2.80", "imaginary_wavenumber_cm⁻¹": 181}, "end": {"it_is": "an oxide ion", "its_anions": [{"atom": "O", "its_metals_(and_how_many_O_each_has)": "Ga at 1.78 Å (4 O), Zn at 1.90 Å (5 O), Zn at 1.96 Å (4 O)", "Bader_charge_e": -1.26}]}, "end_over_the_start_eV": {"r²SCAN": 0.37, "HSE06": 0.27, "DD-PBE0": 0.19, "HISS": -0.02}, "barrier_eV": {"r²SCAN": 1.09, "HSE06": 1.02, "DD-PBE0": 0.96, "HISS": 0.79, "HSE06, relaxed": 1.02}, "barrier's_range_across_methods": {"eV": 0.3, "percent_of_their_mean": 31}, "zero-point_change_eV": 0.08, "rates": {"100 °C": {"prefactor_THz": 1.0, "log10_of_the_rate_per_second": {"r²SCAN": -2.7, "HSE06": -1.8, "DD-PBE0": -1.0, "HISS": 1.4, "HSE06, relaxed": -1.8}, "range_in_decades": 4.1}, "250 °C": {"prefactor_THz": 1.7, "log10_of_the_rate_per_second": {"r²SCAN": 1.7, "HSE06": 2.4, "DD-PBE0": 3.0, "HISS": 4.6, "HSE06, relaxed": 2.4}, "range_in_decades": 2.9}, "400 °C": {"prefactor_THz": 2.1, "log10_of_the_rate_per_second": {"r²SCAN": 4.2, "HSE06": 4.7, "DD-PBE0": 5.1, "HISS": 6.4, "HSE06, relaxed": 4.7}, "range_in_decades": 2.3}}, "notes": ["At the end, relaxing in HSE06 led to another structure, with a move of 1.0 Å, so that has no value."]}], "barriers_of_the_other_hops_that_were_found,_in_r²SCAN_at_the_lower_cutoff_eV": [1.44, 1.7, 1.73, 2.42], "notes": ["While its hops were searched, it settled 0.53 eV under the first search's lowest form, in r²SCAN, and they start from there."]}, {"charge": "0", "start": {"it_is": "a peroxide ion", "bonds": ["O–O at 1.500 Å"], "its_anions": [{"atom": "O", "its_metals_(and_how_many_O_each_has)": "Zn at 1.97 Å (4 O), Ga at 2.21 Å (5 O), Zn at 2.24 Å (5 O)", "Bader_charge_e": -0.71}, {"atom": "O", "its_metals_(and_how_many_O_each_has)": "Zn at 1.93 Å (4 O), Zn at 2.00 Å (4 O)", "Bader_charge_e": -0.72}]}, "other_charges'_lowest_forms,_with_electrons_at_the_conduction_edge": {"−1": {"away_Å": 1.9, "over_this_start,_with_that_move_but_no_barrier_eV": {"r²SCAN": -0.82, "HSE06": -0.73, "DD-PBE0": -1.26, "HISS": -1.19, "HSE06, relaxed": -0.82}}, "−2": {"away_Å": 5.4, "over_this_start,_with_that_move_but_no_barrier_eV": {"r²SCAN": -2.59, "HSE06": -3.07, "DD-PBE0": -4.04, "HISS": -3.79, "HSE06, relaxed": -3.08}}}, "search": "36 relaxations at neighbouring places, 21 NEBs and 26 saddles, some of which may be the same", "hops": [{"hop": "the O–O bond passes to another pair of O", "saddles_on_the_way": 1, "film's_change": {"furthest_move": "O by 1.88 Å", "move_over_0.5_Å": "3 O", "bonds_broken": "2 Zn–O"}, "saddle": {"its_unstable_mode_moves_most": "O", "bonds": ["O–O at 1.830 Å"], "its_anions": [{"atom": "O", "its_metals_(and_how_many_O_each_has)": "Ga at 1.87 Å (5 O), Zn at 1.97 Å (5 O), Zn at 2.30 Å (5 O)", "Bader_charge_e": -0.74}, {"atom": "O", "its_metals_(and_how_many_O_each_has)": "Zn at 1.93 Å (5 O), Zn at 2.04 Å (5 O), Ga at 2.15 Å (5 O)", "Bader_charge_e": -0.9}], "moving_O's_metals": "Ga at 1.87 Å (5 O), Zn at 1.97 Å (5 O), Zn at 2.30 Å (5 O)", "atoms_within_3.5_Å_of_the_moving_O_xyz": "O 0.00 0.00 0.00; O -1.19 0.13 1.39; Ga -1.55 0.83 -0.61; Zn 0.76 -0.34 1.78; O 1.73 0.14 -1.46; Zn 0.79 -1.52 -1.54; O -0.84 -2.48 -0.92; O 1.96 1.62 1.33; O -1.08 0.99 -2.49; Zn 0.91 1.65 -2.22; O 2.30 -1.50 1.54; O -3.02 -0.31 -0.82; O -1.92 2.54 -0.13; Zn -2.13 -1.12 2.53"}, "end": {"it_is": "a peroxide ion", "bonds": ["O–O at 1.495 Å"], "its_anions": [{"atom": "O", "its_metals_(and_how_many_O_each_has)": "Ga at 1.86 Å (4 O), Zn at 1.88 Å (4 O)", "Bader_charge_e": -0.74}, {"atom": "O", "its_metals_(and_how_many_O_each_has)": "Zn at 1.93 Å (5 O)", "Bader_charge_e": -0.67}]}, "end_over_the_start_eV": {"r²SCAN": 0.4, "HSE06": 0.37, "DD-PBE0": 0.34, "HISS": 0.25, "HSE06, relaxed": 0.37}, "barrier_eV": {"r²SCAN": 0.94, "HSE06": 1.32, "DD-PBE0": 1.41, "HISS": 1.55, "HSE06, relaxed": 1.35}, "barrier's_range_across_methods": {"eV": 0.61, "percent_of_their_mean": 46}, "notes": ["It has no rates, as the start or the saddle has another imaginary mode, or the saddle none."]}], "barriers_of_the_other_hops_that_were_found,_in_r²SCAN_at_the_lower_cutoff_eV": [1.09, 1.34, 1.67, 2.13], "notes": ["r²SCAN's search also met a minimum 0.19 eV under the start, with the defect 2.9 Å away and 4 of the atoms moved by over 0.5 Å.", "In r²SCAN, HSE06, DD-PBE0, HISS and relaxed HSE06, another charge's lowest form lies under the top of every hop that was found, so it may sooner change its charge in a film that has free electrons. Doing so in place may take more."]}], "note_on_the_runs": "A run of rough relaxations has up to four, with the time of all and the steps of the longest.", "run_times": ["rough r²SCAN relaxations of a search, in our DFT code, 21 runs (157 atoms): 228 to 949 s each on 4 vCPUs (AMD EPYC, AMD EPYC 9755, Intel Xeon).", "rough r²SCAN bands, with their saddles and descents, in our DFT code, 66 runs (157 atoms): 143 to 5,977 s each on 4 vCPUs (AMD EPYC, AMD EPYC 9755, Intel Xeon).", "r²SCAN saddle search and single point, in our DFT code, 3 runs (157 atoms): 235 to 489 s each on 8 vCPUs (AMD EPYC 9755).", "single points in HSE06, DD-PBE0, HISS, with the search for lower states, in our DFT code, 6 runs (157 atoms): 35 to 67 s each on one H100.", "HSE06 saddle search and single point, in our DFT code, 3 runs (157 atoms): 20 to 31 s each on one H100.", "r²SCAN relaxation and single point, in our DFT code, 3 runs (157 atoms): 178 to 253 s each on 8 vCPUs (AMD EPYC 9755, Intel Xeon 6975P-C).", "HSE06 relaxation and single point, in our DFT code, 3 runs (157 atoms): 19 to 26 s each on one H100.", "the whole cell's rough r²SCAN force constants, by finite differences, in our DFT code, 7 runs (157 atoms): 135 to 155 s each on one H100.", "single points in r²SCAN, HSE06, DD-PBE0, HISS, with the search for lower states, in our DFT code, 3 runs (157 atoms): 36 to 39 s each on one H100."]}